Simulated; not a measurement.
{"reaction": "NbF5 + (CH3)3CNH2 → Nb((CH3)3CNH)F4 + HF", "what": "Protolysis in the gas: the (CH3)3CNH of (CH3)3CNH2 takes the place of F on Nb, and that leaves with its H.", "about": "One reaction of two uncharged molecules in the gas. The first is a precursor for atomic layer or chemical vapour deposition, a fragment of one or the product of its earlier exchanges, and the other a co-reactant, etchant, by-product or radical that it may meet. Such reactions run where doses overlap, and are only analogues of those on a surface. The reaction was listed by rule, so the same pair may react faster in another way, and its molecules may never have been made. Each is taken as a monomer, though some, such as BH3 and many of Al's, dimerise. Formulas show which atoms are joined, and no multiple bonds.", "method": {"program": "PySCF 2.15.1, in Gaussian basis sets with density fitting. Elements beyond Kr have scalar-relativistic core potentials, and lighter ones no relativity.", "search": "The learned potential OrbMol-v2 searched each molecule's shapes, conformers and spins. It sought the path from random guesses with the bonds half made, and by drawing the free molecules together, and followed each saddle down on both sides. Isomers of one complex are taken to interconvert freely.", "structures": "The lowest few forms of each molecule and the lowest path's saddles were relaxed in ωB97X-D3(BJ), in def2-TZVP with def2-SVP on C and H. So were that path's intermediates, and the reactants' complex and the deepest one where the potential binds them by over 34 kJ/mol, in one whole spin. That functional also gave the harmonic vibrations (by finite differences), the dipoles, the Mayer bond orders and the Hirshfeld charges, whose free atoms are spherical, spin-restricted Hartree–Fock ones.", "energies": "Single points on those structures in def2-TZVPD, with no counterpoise correction. ωB97M-V is the main method, and each molecule has the spin that is lowest in it. Open shells are unrestricted, and so is a singlet saddle, pair's complex or molecule with a partly filled d shell, where ωB97X-D3(BJ) finds that lower. Those states were tested for stability only in that functional, from which the others start. The d⁰ molecules of Cr, Ru and Os were tested too, unless a doubt says otherwise, but are taken as open shells only where all four functionals prefer that by 8 kJ/mol or more, since exact exchange favours it. Other singlet molecules are restricted and untested. r²SCAN has no exact exchange, and usually puts barriers too low. Spin–orbit coupling is left out, but for the levels of free O, OH and halogen atoms, which are from separate first-order PBE0 runs in our DFT code.", "thermal_terms": "Ideal gases at 1 bar, of rigid rotors with unscaled harmonic vibrations, each in one conformer. The entropy of modes under about 100 cm⁻¹ is damped by Grimme's formula. All the methods share these terms.", "rates": "Transition-state theory from the free reactants over each saddle, with Eckart's tunnelling. That is in series with their meeting, as hard spheres 5 Å across, and with the products' parting, by detailed balance with such a meeting (or for a single product, with its falling apart at kT/h). They're forward rates, in the limit of high pressure, with any complex in a steady state. An error of 10 kJ/mol changes one eightfold at 300 °C. The shared entropies' error can be tenfold too, and isn't in the spread."}, "known_errors": ["Against measurements on small molecules, ωB97M-V missed three of our five marks. Its reaction enthalpies are off by 7 kJ/mol on average (8%) in 27 cases with no transition metal, which passed, and by 20 (24%) in 14 with one, which missed. Its 16 rates of abstraction are off threefold on average, which passed. Its 12 other rates are off twentyfold, and their changes between like cases by 106%, which missed. The worst are its only two of transition metals: Ti(NMe2)4 with NH3 is ten million times too slow, for no known reason, and Fe(CO)4 with H2, which changes spin, 20,000 times too fast. Its 20 activation energies are off by 7 kJ/mol (42%), which missed. In that order CCSD(T), which lacks that Ti case, is off by 6%, 16%, elevenfold, eightfold and 21%. Four more cases have no calculated rate. Nearly all the rates are of silanes and germanes, and none is of Mo, W, Ru, Rh or Ir, nor of an exchange between centres, a silylation, an addition to an oxo or a transfer of O.", "In 47 random cases with a rate, most of them small, a separate search from other random starts gave one over ten times higher in 1 (2%), by 300,000 times, and over ten times lower in 2.", "DFT refines only the potential's lowest saddle for a stage, unless that fails. "], "molecules": {"NbF5": {"spin": "singlet", "reacting_bonds": ["Nb–F 1.87 Å, order 0.93"], "charges_e": ["Nb +1.16"], "dipole_D": 0.01, "symmetry_number": 6}, "(CH3)3CNH2": {"spin": "singlet", "reacting_bonds": ["H–N 1.02 Å, order 0.99"], "dipole_D": 1.29, "symmetry_number": 1}, "Nb((CH3)3CNH)F4": {"spin": "singlet", "reacting_bonds": ["Nb–N 1.92 Å, order 1.18"], "charges_e": ["Nb +1.05"], "dipole_D": 3.91, "symmetry_number": 1}, "HF": {"spin": "singlet", "reacting_bonds": ["H–F 0.93 Å, order 0.97"], "dipole_D": 1.9, "symmetry_number": 1}}, "reaction_enthalpy_at_298_K_kJ_mol": {"ωB97M-V": 46.2, "PW6B95-D3(BJ)": 42.6, "PBE0-D3(BJ)": 43.0, "r²SCAN-D4": 55.6, "range": "13.0 kJ/mol, 28% of their mean size", "signs": "agree"}, "of_which_zero_point_kJ_mol": -9.0, "reaction_entropy_at_298_K_J_mol_K": -18.8, "ωB97M-V_reaction_free_energy_at_1_bar_kJ_mol": {"100 °C": 53.8, "200 °C": 56.2, "300 °C": 58.6, "400 °C": 60.9}, "paths": [{"whole_spin": "singlet", "tries": 160, "path": "The lowest found. A lower one may exist.", "stages": [{"saddle_between": "the reactants' complex and the products' complex, by descents in DFT", "imaginary_mode_cm-1": "111i", "enthalpy_over_the_free_reactants_at_298_K_kJ_mol": {"ωB97M-V": 33.2, "PW6B95-D3(BJ)": 31.5, "PBE0-D3(BJ)": 34.8, "r²SCAN-D4": 36.8, "range": "5.3 kJ/mol, 16% of their mean size", "signs": "agree"}, "of_which_zero_point_kJ_mol": -2.4, "entropy_at_298_K_J_mol_K": -163.9, "parting": ["Nb–F 2.46 Å, order 0.25", "H–N 2.29 Å, order 0.00"], "forming": ["Nb–N 1.98 Å, order 1.03", "H–F 0.94 Å, order 0.90"], "charge_on_the_first_reactants_atoms_e": -0.12, "structure_Å": "Nb 0.00 0.00 0.00; F -2.19 -0.93 -0.64; F -1.22 0.72 1.23; F 1.63 0.64 0.56; F 0.02 -1.63 0.93; F -0.48 1.33 -1.23; C 2.06 -2.77 -1.10; H 1.81 -2.79 -0.03; H 2.86 -2.04 -1.26; H 2.44 -3.77 -1.37; C 0.84 -2.42 -1.96; C 1.23 -2.45 -3.44; H 0.37 -2.20 -4.08; H 1.58 -3.45 -3.72; H 2.04 -1.73 -3.64; C -0.30 -3.41 -1.70; H 0.01 -4.44 -1.94; H -0.61 -3.40 -0.64; H -1.17 -3.18 -2.35; N 0.39 -1.04 -1.64; H 0.22 -0.51 -2.49; H -1.82 -1.50 -1.29"}], "lowest_complexes_found": [{"what": "the reactants' complex", "enthalpy_over_the_free_reactants_at_298_K_kJ_mol": {"ωB97M-V": -131.5, "PW6B95-D3(BJ)": -127.4, "PBE0-D3(BJ)": -125.2, "r²SCAN-D4": -126.8, "range": "6.3 kJ/mol, 5% of their mean size", "signs": "agree"}, "entropy_at_298_K_J_mol_K": -173.6, "parting": ["Nb–F 1.88 Å, order 0.92", "H–N 1.02 Å, order 0.95"], "forming": ["Nb–N 2.32 Å, order 0.41", "H–F 2.54 Å, order 0.00"], "charge_on_the_first_reactants_atoms_e": -0.26}]}], "rates": {"°C": [100, 200, 300, 400], "log10_rate_constant_cm3_per_molecule_and_s": {"ωB97M-V": [-19.7, -18.5, -17.7, -17.1], "PW6B95-D3(BJ)": [-19.4, -18.3, -17.6, -17.0], "PBE0-D3(BJ)": [-19.9, -18.7, -17.9, -17.3], "r²SCAN-D4": [-20.2, -18.9, -18.1, -17.4], "range": [0.8, 0.6, 0.5, 0.4]}, "ωB97M-V_log10_chance_per_collision": [-10.2, -9.1, -8.3, -7.8], "ωB97M-V_limited_at_300_°C_by": "a saddle", "ωB97M-V_tunnelling_factor_at_the_highest_saddle": [1.0, 1.0, 1.0, 1.0]}, "doubts": ["Some of these results are doubtful; see the notes after them."], "notes_on_the_results": {"doubts": ["At 100 °C and 1 bar a complex's free energy in ωB97M-V is 66 kJ/mol under both the free reactants' and the products'. So once collisions have cooled it the pair can be held there, and the products may come far more slowly than this rate, which counts only free reactants."]}, "run_times": ["search over shapes, conformers and spins, with the learned potential OrbMol-v2, 4 runs (2 to 20 atoms): 12 to 140 s each on 4 vCPUs (AMD EPYC).", "ωB97X-D3(BJ) relaxations and vibrations, and single points in four functionals, in PySCF (6 atoms): 133 s on 8 vCPUs (AMD EPYC).", "ωB97X-D3(BJ) relaxations and vibrations, and single points in four functionals, in PySCF, 2 runs (2 to 16 atoms): 10 to 340 s each on 4 vCPUs (AMD EPYC).", "ωB97X-D3(BJ) relaxations and vibrations, and single points in four functionals, in PySCF (20 atoms): 1,127 s on 16 vCPUs (AMD EPYC).", "search for a reaction's path, with the learned potential OrbMol-v2, 2 runs (22 atoms): 386 to 656 s each on 16 vCPUs (AMD EPYC, Intel Xeon).", "ωB97X-D3(BJ) saddle search and vibrations, and single points in four functionals, in PySCF (22 atoms): 4,484 s on 16 vCPUs (AMD EPYC).", "ωB97X-D3(BJ) relaxation of a complex, its vibrations, and single points in four functionals, in PySCF (22 atoms): 1,434 s on 16 vCPUs (AMD EPYC)."]}